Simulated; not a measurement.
{"formula": "TcO(SO4)", "space_group": "C2/c", "property": "a calculation that gave no result", "of": {"calculation": "magnetocrystalline anisotropy", "settings": {"functional": "r2SCAN", "self-consistent": false}}, "method": {"name": "magnetocrystalline anisotropy, for the crystal as relaxed in r²SCAN", "program": "dft"}, "notes": ["The remaining notes are on the crystal's structure and ground state.", "r²SCAN can choose the wrong magnetic order, or give one to a crystal that really has none."], "caution": "The crystal's structure or ground state is in some doubt; see the notes after the results.", "structure": {"cell": {"a": 5.144, "b": 13.869, "c": 9.625, "beta": 88.92}, "sites": [["Tc", "4c", 0.25, 0.25, 0], ["Tc", "4e", 0, 0.583, 0.25], ["S", "8f", 0.2387, 0.1096, 0.5662], ["O", "8f", 0.0272, 0.147, 0.9076], ["O", "8f", 0.075, 0.3101, 0.409], ["O", "8f", 0.197, 0.3309, 0.8451], ["O", "8f", 0.2244, 0.4673, 0.3338], ["O", "8f", 0.2569, 0.0721, 0.4222]], "relaxed_in": "r²SCAN", "starting_structure": "a guess, made by putting other elements into another crystal's structure, and relaxing or resizing it with learned potentials"}, "ground_state": {"method": "r²SCAN", "program": "dft", "energy_above_hull_meV_per_atom": 0, "magnetic_order": "ferrimagnetic"}, "notes_on_the_results": {"notes": ["The anisotropy is not settled, since second variation couldn't be solved, and self-consistent runs alone aren't made for an order of so low a symmetry. The finest k-mesh has 45 points, with a smearing of 0.05 eV.", "The remaining notes are on the crystal's structure and ground state.", "Without a U, the gap in r²SCAN of a compound with moments on an open d shell can be several times too narrow."]}, "run_times": {"this_calculation": ["r²SCAN single point with force-theorem magnetic anisotropy, stopped by an error (28 atoms, 45 k-points, spin-polarised): 65 s on 16 vCPUs (Intel Xeon).", "r²SCAN single point (28 atoms, 45 k-points, spin-polarised): 38 s on 16 vCPUs (Intel Xeon).", "pymatgen, Ewald sums of magnetic dipoles: 2 s on 4 vCPUs (AMD EPYC).", "Together these used 28 vCPU-minutes."]}}